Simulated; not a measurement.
{"formula": "Na4CaSi2Te6", "space_group": "C2", "property": "orbital make-up of the electronic states", "method": {"name": "r²SCAN+rVV10, with Löwdin's projections of the states", "program": "our DFT code", "known_error": "In our tests on 61 crystals, our DFT code and VASP agreed within 0.05 eV on a centre and 1 point on a share nine times in ten, but another choice of orbitals often changes a share by 10 to 60% of itself, and typically moves a centre by 0.1 eV, or by 0.3 for an early metal's d and 0.7 for a metal's p."}, "notes": ["Our DFT code projects the states on free atoms' orbitals, made orthogonal by Löwdin's method, and our own script averages over energy, so counts and shares are approximate.", "A shell's centre is the mean energy of the middle 80% of its filled states, over all its element's atoms, and its marks are the means around their 10% and 90% points. Its count includes its share of the bonds, so a formally empty shell has one too.", "Energies are from the valence-band top, and states are counted down to −17 eV. A shell may have gaps between its marks, so its centre is a mean and needn't be a level. Weight in a distant band can pull a mark far out, and the centre too.", "The shares of the highest filled and the lowest empty state are means over any states that are degenerate with them. Those within 0.3 eV can differ, since a flatter band nearby can outweigh that state.", "The empty d shell of Ca is projected on for the shares, and not for the counts.", "The d shell of Ca is wide enough to take in part of the neighbours' states, so its weight in the filled states can be too high.", "These states are calculated without spin–orbit coupling, which would split Te 5p.", "The remaining notes are on the crystal's structure and ground state.", "The gap in r²SCAN+rVV10 is typically 20 to 30% too narrow, by our tests.", "With spin–orbit coupling a gap in r²SCAN+rVV10 is usually too narrow, so it needn't be nearer the real one than the gap without."], "caution": "Some of these results are doubtful; see the notes after them.", "values": {"filled_shells": {"Si 3p": {"electrons_per_atom": 2.5, "centre_eV": null, "lower_mark_eV": null, "upper_mark_eV": -1.4}, "Te 5s": {"electrons_per_atom": 1.8, "centre_eV": -10.1, "lower_mark_eV": -11.3, "upper_mark_eV": -6.6}, "Te 5p": {"electrons_per_atom": 4.8, "centre_eV": -1.43, "lower_mark_eV": -3.6, "upper_mark_eV": -0.3}}, "shares_within_0.3_eV_of_the_valence_band_top_percent": {"Te 5p": 93, "Ca 3d": 2, "Si 3p": 2, "the rest": 3}, "shares_within_0.3_eV_of_the_conduction_band_bottom_percent": {"Te 5p": 31, "Si 3p": 14, "Ca 3d": 11, "Te 5s": 3, "the rest": 41}, "shares_of_the_highest_filled_state_percent": {"Te 5p": 93, "Ca 3d": 6, "the rest": 1}, "shares_of_the_lowest_empty_state_percent": {"Te 5p": 32, "Si 3p": 10, "Ca 3d": 5, "Te 5s": 3, "the rest": 50}}, "structure": {"cell": {"a": 7.537, "b": 13.039, "c": 8.341, "beta": 107.5}, "sites": [["Na", "2a", 0, 0, 0], ["Na", "2a", 0, 0.3266, 0], ["Na", "2a", 0, 0.6615, 0], ["Na", "2b", 0, 0.1628, 0.5], ["Ca", "2b", 0, 0.4954, 0.5], ["Si", "4c", 0.0484, 0.8295, 0.6473], ["Te", "4c", 0.2343, 0.6684, 0.7419], ["Te", "4c", 0.2375, 0.8326, 0.2577], ["Te", "4c", 0.2444, 0.9868, 0.7426]], "relaxed_in": "r²SCAN+rVV10", "starting_structure": "a guess, made by putting other elements into another crystal's structure, and relaxing or resizing it with learned potentials"}, "ground_state": {"method": "r²SCAN+rVV10", "program": "our DFT code", "energy_above_hull_meV_per_atom": 0, "magnetic_order": "none"}, "notes_on_the_results": {"notes": ["Part of Si 3p lies far down, among the s bands, which pull its lower mark down to −10.2 eV, and can pull its centre too, which comes out at −4.26 eV, so neither is given as a value.", "The rest of the states lies in shells that aren't named, such as most elements' outer s, or in no orbital, as between the atoms. At the conduction-band bottom it is so large that the named shells are a poor description. Most metals' empty p shells aren't projected on, so their neighbours' counts and shares take in part of that weight."]}, "run_times": {"this_property": ["Our DFT code, r²SCAN+rVV10 single point with density of states, 2 runs (13 atoms, 4×4×4 k-mesh, 567-point k-mesh for the density of states): 70 to 89 s each on 16 vCPUs.", "Of these, the runs added for the analysis of the shells (methods run: r²SCAN+rVV10) used 24 vCPU-minutes.", "Of these, the runs added for the analysis of the band edges (methods run: r²SCAN+rVV10) used 19 vCPU-minutes.", "A calculation may also rest on runs that weren't added for it."]}}